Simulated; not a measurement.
{"series": "The ideal strength of fcc crystals in shear on (1 1 1) along [1 1 -2]", "what_changes": "the crystal", "about": "These values are gathered from the members' own records, and the series may have further members that aren't given here. A pair of members is compared in the methods that have both. The methods disagree on it if two put it in opposite orders, each by more than any stated margin, and it's otherwise too close to tell if one is within that margin. Signs are counted likewise. A percentage is null where the mean size is within the margin. Agreement between methods doesn't show that they're right.", "quantities": [{"quantity": "the peak stress, in GPa", "methods_and_checks": ["The ideal strength is the first peak of the true stress against the engineering strain, along a path that keeps the cell's periodicity and the symmetry that the load leaves. It is an upper bound for a crystal with no defects, and real ones usually fail far below it. Each functional followed its own path in VASP 6.6.1 (a patched build). On the cases calculated so far, the main method missed its check against published measurements, most of them taken from abstracts or at second hand: a crystal's lowest limit in shear differed from the stress at an indenter's first pop-in by 38% (1.9 GPa) at the median of 22 crystals, and was the higher in 12, and the order was right in 83% of the pairs whose measurements differ by over 30%."], "members": [{"member": "fcc Al", "note": "In r²SCAN the path becomes unstable at about 15.3% strain and 3.93 GPa, which is 95% of its highest stress, by a soft phonon at q = (0.5, 0.5, 0.5). Beyond that the crystal would leave this path. It may fail there, or turn into a less symmetric form that carries more, which wasn't followed.", "r2SCAN": 4.15, "PBEsol": 3.36, "RPBE": 3.06}, {"member": "fcc Co", "note": "In PBEsol the path becomes unstable at about 9.0% strain and 5.2 GPa, which is 84% of its highest stress, by a soft phonon at q = (0.5, 0.5, 0.5). Beyond that the crystal would leave this path. It may fail there, or turn into a less symmetric form that carries more, which wasn't followed.", "PBEsol": 6.17, "r2SCAN": 4.69, "RPBE": 4.03}, {"member": "fcc Ni", "PBEsol": 6.12, "r2SCAN": 6.36, "RPBE": 4.95}, {"member": "fcc Cu", "r2SCAN": 2.35, "PBEsol": 2.49, "RPBE": 1.98}, {"member": "fcc Ru", "note": "In r²SCAN the path becomes unstable at about 9.6% strain and 14.3 GPa, which is 60% of its highest stress, by a soft phonon at q = (0.5, 0.5, 0.5). Beyond that the crystal would leave this path. It may fail there, or turn into a less symmetric form that carries more, which wasn't followed.", "r2SCAN": 23.9, "PBEsol": 24.6, "RPBE": 21.4}, {"member": "fcc Rh", "r2SCAN": 12.4, "PBEsol": 13.9, "RPBE": 11.2}, {"member": "fcc Pd", "note": "r²SCAN gives the unstrained Pd moments of up to 0.46 μB, which lower it by 13 meV an atom. It isn't a ferromagnet, so that was taken as the functional's error, and its own atoms were given no moments.", "r2SCAN": 1.82, "PBEsol": 2.37, "RPBE": 1.68}, {"member": "fcc Ag", "note": "The peak in r²SCAN and RPBE is under 1.5 GPa. The k-mesh can move a metal's stress by a few tenths of a GPa, so it is rough, and may be a ripple that hides a later peak.", "r2SCAN": 1.25, "PBEsol": 1.51, "RPBE": 1.03}, {"member": "fcc Ir", "note": "In r²SCAN the path becomes unstable at about 11.0% strain and 18.3 GPa, which is 91% of its highest stress, by a soft phonon at q = (0.5, 0.5, 0.5). Beyond that the crystal would leave this path. It may fail there, or turn into a less symmetric form that carries more, which wasn't followed.", "r2SCAN": 20.1, "PBEsol": 20.7, "RPBE": 17.8}, {"member": "fcc Pt", "note": "r²SCAN gives the unstrained Pt moments of up to 0.41 μB, which lower it by 3 meV an atom. It isn't a ferromagnet, so that was taken as the functional's error, and its own atoms were given no moments. The peak in r²SCAN and RPBE is under 1.5 GPa. The k-mesh can move a metal's stress by a few tenths of a GPa, so it is rough, and may be a ripple that hides a later peak. At the highest stress, r²SCAN has a state with moments of up to 0.32 μB that is 1.0 meV an atom lower. On the same structure its stress is about 1.61 GPa, against 1.07 without spin. Pt's strength depends on the smearing. In a test of one shear in PBEsol, raising that from 0.2 to 0.35 eV raised the peak by 14%.", "r2SCAN": 1.07, "PBEsol": 1.78, "RPBE": 1.22}, {"member": "fcc Au", "note": "The peak in r²SCAN, PBEsol and RPBE is under 1.5 GPa. The k-mesh can move a metal's stress by a few tenths of a GPa, so it is rough, and may be a ripple that hides a later peak.", "r2SCAN": 0.54, "PBEsol": 0.72, "RPBE": 0.51}], "agreement": {"margin": 0.2, "all methods": {"on_each_member's_sign": {"agree": 11, "disagree": 0}, "on_each_pair's_order": {"agree": 52, "disagree": 0, "too_close_to_tell": 3}}, "PBEsol against r2SCAN": {"on_each_member's_sign": {"agree": 11, "disagree": 0}, "on_each_pair's_order": {"agree": 52, "disagree": 0, "too_close_to_tell": 3}, "mean_difference": 0.463, "mean_absolute_difference_as_percent_of_the_mean_size": 9.1, "mean_absolute_difference_in_changes_between_members_as_percent_of_their_mean_size": 9.0}, "RPBE against r2SCAN": {"on_each_member's_sign": {"agree": 11, "disagree": 0}, "on_each_pair's_order": {"agree": 54, "disagree": 0, "too_close_to_tell": 1}, "mean_difference": -0.888, "mean_absolute_difference_as_percent_of_the_mean_size": 12.8, "mean_absolute_difference_in_changes_between_members_as_percent_of_their_mean_size": 12.1}}}, {"quantity": "the strain at the peak, in per cent", "methods_and_checks": ["The ideal strength is the first peak of the true stress against the engineering strain, along a path that keeps the cell's periodicity and the symmetry that the load leaves. It is an upper bound for a crystal with no defects, and real ones usually fail far below it. Each functional followed its own path in VASP 6.6.1 (a patched build). On the cases calculated so far, the main method missed its check against published measurements, most of them taken from abstracts or at second hand: a crystal's lowest limit in shear differed from the stress at an indenter's first pop-in by 38% (1.9 GPa) at the median of 22 crystals, and was the higher in 12, and the order was right in 83% of the pairs whose measurements differ by over 30%."], "members": [{"member": "fcc Al", "note": "In r²SCAN the path becomes unstable at about 15.3% strain and 3.93 GPa, which is 95% of its highest stress, by a soft phonon at q = (0.5, 0.5, 0.5). Beyond that the crystal would leave this path. It may fail there, or turn into a less symmetric form that carries more, which wasn't followed.", "r2SCAN": 19.0, "PBEsol": 19.5, "RPBE": 19.6}, {"member": "fcc Co", "note": "In PBEsol the path becomes unstable at about 9.0% strain and 5.2 GPa, which is 84% of its highest stress, by a soft phonon at q = (0.5, 0.5, 0.5). Beyond that the crystal would leave this path. It may fail there, or turn into a less symmetric form that carries more, which wasn't followed.", "PBEsol": 15.7, "r2SCAN": 10.5, "RPBE": 14.0}, {"member": "fcc Ni", "PBEsol": 14.0, "r2SCAN": 14.0, "RPBE": 14.0}, {"member": "fcc Cu", "r2SCAN": 12.2, "PBEsol": 14.0, "RPBE": 14.0}, {"member": "fcc Ru", "note": "In r²SCAN the path becomes unstable at about 9.6% strain and 14.3 GPa, which is 60% of its highest stress, by a soft phonon at q = (0.5, 0.5, 0.5). Beyond that the crystal would leave this path. It may fail there, or turn into a less symmetric form that carries more, which wasn't followed.", "r2SCAN": 21.0, "PBEsol": 21.0, "RPBE": 21.0}, {"member": "fcc Rh", "r2SCAN": 14.0, "PBEsol": 15.6, "RPBE": 15.2}, {"member": "fcc Pd", "note": "r²SCAN gives the unstrained Pd moments of up to 0.46 μB, which lower it by 13 meV an atom. It isn't a ferromagnet, so that was taken as the functional's error, and its own atoms were given no moments.", "r2SCAN": 19.2, "PBEsol": 17.5, "RPBE": 19.0}, {"member": "fcc Ag", "note": "The peak in r²SCAN and RPBE is under 1.5 GPa. The k-mesh can move a metal's stress by a few tenths of a GPa, so it is rough, and may be a ripple that hides a later peak.", "r2SCAN": 14.0, "PBEsol": 14.0, "RPBE": 14.0}, {"member": "fcc Ir", "note": "In r²SCAN the path becomes unstable at about 11.0% strain and 18.3 GPa, which is 91% of its highest stress, by a soft phonon at q = (0.5, 0.5, 0.5). Beyond that the crystal would leave this path. It may fail there, or turn into a less symmetric form that carries more, which wasn't followed.", "r2SCAN": 15.0, "PBEsol": 15.3, "RPBE": 15.0}, {"member": "fcc Pt", "note": "r²SCAN gives the unstrained Pt moments of up to 0.41 μB, which lower it by 3 meV an atom. It isn't a ferromagnet, so that was taken as the functional's error, and its own atoms were given no moments. The peak in r²SCAN and RPBE is under 1.5 GPa. The k-mesh can move a metal's stress by a few tenths of a GPa, so it is rough, and may be a ripple that hides a later peak. At the highest stress, r²SCAN has a state with moments of up to 0.32 μB that is 1.0 meV an atom lower. On the same structure its stress is about 1.61 GPa, against 1.07 without spin. Pt's strength depends on the smearing. In a test of one shear in PBEsol, raising that from 0.2 to 0.35 eV raised the peak by 14%.", "r2SCAN": 4.4, "PBEsol": 5.8, "RPBE": 5.2}, {"member": "fcc Au", "note": "The peak in r²SCAN, PBEsol and RPBE is under 1.5 GPa. The k-mesh can move a metal's stress by a few tenths of a GPa, so it is rough, and may be a ripple that hides a later peak.", "r2SCAN": 8.8, "PBEsol": 10.5, "RPBE": 8.8}], "agreement": {"margin": 2.0, "all methods": {"on_each_member's_sign": {"agree": 11, "disagree": 0}, "on_each_pair's_order": {"agree": 34, "disagree": 0, "too_close_to_tell": 21}}, "PBEsol against r2SCAN": {"on_each_member's_sign": {"agree": 11, "disagree": 0}, "on_each_pair's_order": {"agree": 34, "disagree": 0, "too_close_to_tell": 21}, "mean_difference": 0.982, "mean_absolute_difference_as_percent_of_the_mean_size": 9.3, "mean_absolute_difference_in_changes_between_members_as_percent_of_their_mean_size": 32.8}, "RPBE against r2SCAN": {"on_each_member's_sign": {"agree": 11, "disagree": 0}, "on_each_pair's_order": {"agree": 36, "disagree": 0, "too_close_to_tell": 19}, "mean_difference": 0.7, "mean_absolute_difference_as_percent_of_the_mean_size": 5.3, "mean_absolute_difference_in_changes_between_members_as_percent_of_their_mean_size": 20.2}}}]}